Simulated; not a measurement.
{"property": "ideal tensile strength", "host": "W", "host_structure": "bcc", "load": "tension along [1 0 0]", "guest": "Si on 1 of 16 W sites", "cell": "W15Si", "series": ["The ideal strength of bcc W in tension along [1 0 0], with a guest on 1 of 16 W sites", "The ideal strength of bcc W in tension along [1 0 0], by its share of Si on W sites"], "definition": "The crystal is stretched along [1 0 0], which is z, with its atoms and the other five stresses relaxed. The x axis is along [0 1 0]. The guests form an ordered, neutral superlattice, whether or not so much would dissolve. Its planes of guests can set the peak, so a random solution's strength may be quite different. The ideal strength is the first peak of the true stress against the engineering strain, along a path that keeps the cell's periodicity and the symmetry that the load leaves. It is an upper bound for a crystal with no defects, and real ones usually fail far below it.", "method": "r²SCAN, PBEsol and RPBE each relaxed the crystal and followed its own path, in VASP 6.6.1 (a patched build), in a cell of 16 atoms with 432 k-points and Methfessel–Paxton smearing of 0.2 eV. All values are from plane waves to 600 eV and the PAW datasets W_sv_GW and Si. Stresses were corrected for the basis's Pulay stress. An optimiser of ours relaxed whatever the load's symmetry leaves free, until what was left should change the stress by about 1% or 0.02 GPa, though a point, even the peak, can be some 6% high where the crystal is about to give way. The highest point was then nudged, within that symmetry, and relaxed again more tightly. A fall of under 2% or 0.12 GPa isn't counted as a peak. The peak is the highest calculated point, so its strain can be off by half a step, and its stress can be about 2% low. The runs had no spin, and at the highest stress a start from parallel moments found no lower state. With no load, the cell was also relaxed from a shake, which found nothing over 0.015 eV lower. The pure host's path, on its own usual k-mesh, was tested near its highest stress, and further back if it was unstable there. The test took the phonons by finite displacements (Phonopy), at the 32 wavevectors of a supercell of 32 atoms with 216 k-points, and long waves in every direction from the elastic constants under that stress. It misses instabilities at other wavevectors, and any that has healed by that strain. Wavevectors are in the conventional cell's reciprocal vectors. There is no spin–orbit coupling, zero-point motion or temperature.", "known_errors": "Values of this sort haven't been checked against measurements. In a sample of cases, a finer k-mesh with less smearing moved most peaks by under 1%, but several metals' by up to 7%. Where a curve pauses, the mesh can also decide whether that pause counts as the first peak, and so change the value severalfold. Single points in a second code, our DFT code, on the same structures gave most peak stresses within 2%, and all over 1 GPa within 6%. A metal's first slope is less certain than its peak. In tests of a metal with a guest, the finer mesh moved changes from the pure host of under 20% by up to 2 percentage points, so a smaller change means little.", "peak_stress_GPa": {"r2SCAN": 26.6, "PBEsol": 24.6, "RPBE": 22.5}, "agreement": "The methods span 4.1 GPa, or 17% of their mean size.", "strain_at_the_peak_percent": {"r2SCAN": 14.0, "PBEsol": 12.5, "RPBE": 13.6}, "how_the_path_ends": {"r2SCAN, PBEsol and RPBE": "The stress passes through a smooth peak."}, "earlier_instability": "Whether a distortion that the path forbids sets in earlier wasn't tested. In r²SCAN, in the pure host, no tested phonon or long wave is clearly unstable at a strain of 12.5%, where the stress is 96% of its highest.", "pure_host_peak_stress_on_the_same_k_points_GPa": {"r2SCAN": 32.3, "PBEsol": 29.8, "RPBE": 27.4}, "change_from_the_pure_host_percent": {"r2SCAN": -17.6, "PBEsol": -17.6, "RPBE": -17.8}, "agreement_on_the_change": "The methods agree on the sign. They span 0.2 percentage points, or 1% of their mean size.", "unstrained_crystal": {"space_group": "Pm-3m (221)", "conventional_cell_to_which_the_indices_refer_as_a_mean_over_the_supercell": {"r2SCAN": {"a_ang": 3.151}, "PBEsol": {"a_ang": 3.139}, "RPBE": {"a_ang": 3.181}}, "volume_that_the_guest_adds_good_to_about_1_r2SCAN_ang3": -3.7, "structure_r2SCAN": {"cell_ang": [[0.0, 6.303, 0.0], [6.303, 0.0, 0.0], [0.0, 0.0, -6.303]], "atoms_ang": ["W 1.575 4.728 -4.728", "W 4.728 1.575 -4.728", "W 0.000 0.000 -3.151", "W 1.575 1.575 -1.575", "W 3.151 0.000 0.000", "W 0.000 3.151 0.000", "W 1.575 1.575 -4.728", "W 3.151 3.151 -3.151", "W 4.728 1.575 -1.575", "W 1.575 4.728 -1.575", "W 3.151 3.151 0.000", "W 4.728 4.728 -4.728", "W 0.000 3.151 -3.151", "W 3.151 0.000 -3.151", "W 4.728 4.728 -1.575", "Si 0.000 0.000 0.000"]}}, "path_r2SCAN": {"columns": ["strain_percent", "stress_GPa", "energy_meV_per_atom", "volume_change_percent", "strain_along_x_percent", "strain_along_y_percent", "the_W–W_bond_that_stretches_most_ang"], "rows": ["0.0 | 0.01 | 0.0 | 0.0 | 0.0 | 0.0 | 3.152", "1.0 | 3.82 | 1.9 | 0.4 | -0.3 | -0.3 | 3.183", "2.5 | 9.08 | 11.3 | 1.0 | -0.7 | -0.7 | 3.229", "5.0 | 16.5 | 42.2 | 2.0 | -1.4 | -1.4 | 3.304", "7.5 | 21.9 | 87.7 | 2.9 | -2.2 | -2.2 | 3.379", "10.0 | 24.7 | 142.2 | 3.5 | -3.0 | -3.0 | 3.456", "12.5 | 26.3 | 200.5 | 4.0 | -3.9 | -3.9 | 3.541", "14.0 | 26.6 | 237.2 | 4.2 | -4.4 | -4.4 | 3.602", "15.0 | 26.6 | 259.8 | 4.3 | -4.8 | -4.8 | 3.639", "16.2 | 26.0 | 288.7 | 4.3 | -5.3 | -5.3 | 3.697", "17.5 | 25.1 | 316.6 | 4.3 | -5.8 | -5.8 | 3.75"]}, "path_PBEsol_strain_percent_and_stress_GPa": "0.0 0.0; 1.0 3.56; 2.5 8.57; 5.0 15.5; 7.5 20.6; 10.0 23.3; 12.5 24.6; 15.0 24.2; 17.5 22.2", "path_RPBE_strain_percent_and_stress_GPa": "0.0 0.0; 1.0 3.32; 2.5 7.9; 5.0 14.3; 7.5 18.9; 10.0 21.1; 12.5 22.4; 13.6 22.5; 15.0 22.3; 17.5 20.6", "at_the_highest_stress_r2SCAN": {"space_group": "P4/mmm (123)", "stresses_xx_yy_zz_yz_xz_xy_GPa_tension_positive": [0.0, 0.0, 26.6, 0.0, 0.0, 0.0], "bonds_in_the_cell_with_their_lengths_unstrained_and_here_ang": ["4 W–W: 3.15 to 3.60", "10 W–W: 3.15 to 3.59", "2 W–Si: 3.15 to 3.59", "8 W–W: 2.73 to 2.80", "24 W–W: 2.73 to 2.79", "24 W–W: 2.73 to 2.78", "8 W–Si: 2.73 to 2.78", "8 W–W: 3.15 to 3.02", "12 W–W: 3.15 to 3.01", "4 W–Si: 3.15 to 3.01", "8 W–W: 3.15 to 3.00"], "structure": {"cell_ang": [[0.0, 6.025, 0.0], [6.025, 0.0, 0.0], [0.0, 0.0, -7.188]], "atoms_ang": ["W 1.500 4.524 -5.395", "W 4.524 1.500 -5.395", "W 0.000 0.000 -3.594", "W 1.500 1.500 -1.793", "W 3.012 0.000 0.000", "W 0.000 3.012 0.000", "W 1.500 1.500 -5.395", "W 3.012 3.012 -3.594", "W 4.524 1.500 -1.793", "W 1.500 4.524 -1.793", "W 3.012 3.012 0.000", "W 4.524 4.524 -5.395", "W 0.000 3.012 -3.594", "W 3.012 0.000 -3.594", "W 4.524 4.524 -1.793", "Si 0.000 0.000 0.000"]}}, "run_times": ["r²SCAN relaxation of the crystal, in VASP, 2 runs (1 atoms): 32 to 237 s each on 16 vCPUs (AMD EPYC).", "r²SCAN relaxations of the crystal with its guest, in VASP (16 atoms): 1,305 s on 32 vCPUs (AMD EPYC).", "r²SCAN relaxations along the path, in VASP, 3 runs (16 atoms): 1,323 to 1,696 s each on 32 vCPUs (AMD EPYC).", "r²SCAN relaxations along the path, in VASP, 2 runs (1 atoms): 268 to 558 s each on 16 vCPUs (AMD EPYC, Intel Xeon).", "r²SCAN phonons and stiffness of the unstrained crystal, in VASP (32 atoms): 3,227 s on 32 vCPUs (AMD EPYC).", "r²SCAN phonons and stiffness of the strained crystal, in VASP (32 atoms): 3,021 s on 32 vCPUs (AMD EPYC).", "r²SCAN single point at the peak, and a trial of moments, in VASP (16 atoms): 1,075 s on 32 vCPUs (AMD EPYC).", "PBEsol relaxation of the crystal, in VASP (16 atoms): 247 s on 32 vCPUs (AMD EPYC).", "PBEsol relaxations along the path, in VASP, 2 runs (16 atoms): 779 to 1,325 s each on 32 vCPUs (AMD EPYC).", "PBEsol relaxation of the crystal, in VASP (1 atoms): 34 s on 16 vCPUs (Intel Xeon).", "PBEsol relaxations along the path, in VASP (1 atoms): 265 s on 16 vCPUs (AMD EPYC).", "RPBE relaxation of the crystal, in VASP (16 atoms): 243 s on 32 vCPUs (AMD EPYC).", "RPBE relaxations along the path, in VASP, 2 runs (16 atoms): 487 to 1,282 s each on 32 vCPUs (AMD EPYC, Intel Xeon).", "RPBE relaxation of the crystal, in VASP (1 atoms): 74 s on 16 vCPUs (AMD EPYC).", "RPBE relaxations along the path, in VASP (1 atoms): 141 s on 16 vCPUs (Intel Xeon)."]}